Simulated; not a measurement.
{"material": "F-43m AlSb(110) on I4₁/a HfGeO₄(112)", "family": "junctions of semiconductors and insulators", "design": {"substrate": "HfGeO4", "film": "AlSb", "fit": 1}, "method": "One abrupt interface between two stoichiometric slabs in vacuum, at 0 K, with the film strained to the substrate. Indices are on the axes of each space group's standard setting. Each crystal was relaxed beforehand in r²SCAN+rVV10 in VASP. The learned potential PET-MAD ranked its faces and endings, and with D3 chose the arrangement, and but for magnetic metals and some other magnets set the film's thinning and inner displacements and each slab's far face, which DFT holds as they are. r²SCAN+rVV10 in our DFT code (PAW, 480 eV, dipole correction) relaxed up to 6 Å on each side of the interface, and the same atoms of each slab alone, for up to three pairs of endings. The values are those of the pair with the highest work of separation less the cost of its two cuts, which is the potential's less what the bare slabs gain in DFT. Band edges are those of the unstrained bulk crystals in HSE06, plus any spin–orbit shift from r²SCAN in VASP, lined up by the atoms' potentials in each slab's middle, and followed to the interface along any field there.", "check_against_measurements": {"summary": "The valence offsets were compared with published measurements on 103 pairs, whatever face was measured, and the conduction offsets on 40, many of them derived from measured gaps. They were 0.91 and 0.93 eV off (root mean square). Half of the valence offsets were within 0.38 eV, but 19 missed by over 1 eV, and the worst by 3.9 eV. Sorted afterwards, those with a face that is said to be made neutral by a partly filled plane, or with a warning of a field, did no better than predicting no change, and those with a gap of over 6 eV were about 1.2 eV off. The work and the dipole are unchecked. About a fifth of the library was added after this comparison: most of its magnets, ordered alloys and semimetals, every crystal of over 24 atoms, and those with Pr, Nd or a noble gas.", "properties": {"valence offset": {"bar": "missed, with a mean error in a change of 0.92 eV, against a bar of 0.35 and 1.76 for predicting no change", "least_change_taken_as_resolved": "0.95 eV"}, "conduction offset": {"bar": "missed, with a mean error in a change of 0.70 eV, against a bar of 0.35 and 1.42 for predicting no change", "least_change_taken_as_resolved": "0.95 eV"}}}, "known_limit": "Our DFT code often warns that a k-mesh, which is shifted off Γ, lacks the crystal's symmetry. For 107 bulk crystals with that warning, the HSE06 gaps were within 0.1 eV of VASP's. Its effect on the slabs is untested.", "warnings": ["Nothing tests how far the two crystals would react in time, or whether this interface could be grown. Other faces, endings or oxygen contents can give very different values."], "substrate": {"formula": "HfGeO4", "space_group": "I4_1/a", "lattice_lengths_A": [4.846, 4.846, 10.453], "face": "(112)", "cells_in_the_ending": 1, "outer_planes_before_relaxing": "O, O₂ at 0.4 Å, Hf₂Ge₂O at 1.1 Å, O at 1.3 Å", "on_the_relaxed_bare_face": "each element's outermost atom lies at a depth of 0.0 Å for O, 1.0 Å for Ge and 1.0 Å for Hf", "hse06_gap_eV": 6.24, "r2scan_rvv10_gap_without_spin_orbit_coupling_eV": 5.04, "spin_orbit_coupling_included": true, "bare_ionisation_energy_eV": 9.08, "bare_electron_affinity_eV": 2.83}, "film": {"formula": "AlSb", "space_group": "F-43m", "lattice_lengths_A": [6.165, 6.165, 6.165], "face": "(110)", "cells_in_the_ending": 1, "outer_planes_before_relaxing": "AlSb, AlSb at 2.2 Å", "on_the_relaxed_bare_face": "each element's outermost atom lies at a depth of 0.0 Å for Sb and 0.7 Å for Al", "note": "The lattice lengths are the unstrained crystal's, and the bare levels the strained film's.", "hse06_gap_eV": 1.55, "r2scan_rvv10_gap_without_spin_orbit_coupling_eV": 1.45, "spin_orbit_coupling_included": true, "bare_ionisation_energy_eV": 5.2, "bare_electron_affinity_eV": 3.64}, "fit": "3 cells of AlSb(110) on 2 of HfGeO₄(112), with [001] along [11-1], in 85.7 Å² and 234 atoms; the film is strained by +4.8% and +1.4% in the plane and −1.5% along its normal", "values": {"valence_offset_eV": 3.29, "conduction_offset_eV": -1.4, "work_of_separation_J_per_m2": 1.58, "shortest_distance_across_A": 1.75, "interface_dipole_eV": -0.59, "alignment": "straddling (type I), with the lower conduction edge in AlSb and the higher valence edge in AlSb"}, "standard_errors": {}, "definitions": {"valence_offset_eV": "The film's valence edge less the substrate's.", "conduction_offset_eV": "The film's conduction edge less the substrate's.", "work_of_separation_J_per_m2": "The energy to part the interface into two relaxed slabs, with the film still strained.", "shortest_distance_across_A": "The shortest distance between an atom of the substrate and one of the film.", "interface_dipole_eV": "How far joining raises the film's levels against the substrate's, from where a common vacuum level puts them."}, "search": ["the learned potential PET-MAD, with D3's dispersion, relaxed 32 placings, and has a work of separation of 1.54 J/m² for this one", "HfGeO₄ ends, before relaxing and in one cell of its face, in O, O₂ at 0.4 Å, Hf₂Ge₂O at 1.1 Å, O at 1.3 Å", "AlSb ends, before relaxing and in one cell of its face, in AlSb, AlSb at 2.2 Å"], "other_endings": [], "bonding": "shortest distance across 1.75 Å (Al–O, the film's atom first); contacts within 1.17 times their covalent radii and 0.7 Å of both atoms' shortest: Al–O 4.7 per nm² at 1.75–1.83 Å, Sb–Ge 2.3 per nm² at 2.70–2.72 Å, Sb–Hf 1.2 per nm² at 2.99 Å", "structure": {"cell_A": [[6.249, 0.0, 0.0], [0.0, 13.705, 0.0], [0.0, 0.0, 56.0]], "symbols": "O O O O Hf Hf Ge Ge O O O O O O O O Hf Hf Ge Ge O O O O O O O O Hf Hf Ge Ge O O O O O O O O Hf Hf Ge Ge O O O O O O O O Hf Hf Ge Ge O O O O O O O O Hf Hf Ge Ge O O O O O O O O Hf Hf Ge Ge O O O O O O O O Hf Hf Ge Ge O O O O O O O O Hf Hf Ge Ge O O O O O O O O Hf Hf Ge Ge O O O O O O O O Hf Hf Ge Ge O O O O O O O O Hf Hf Ge Ge O O O O O O O O Hf Hf Ge Ge O O O O O O O O Hf Hf Ge Ge O O O O Al Sb Al Sb Al Sb Al Sb Al Sb Al Sb Al Sb Al Sb Al Sb Al Sb Al Sb Al Sb Al Sb Al Sb Al Sb Al Sb Al Sb Al Sb Al Sb Al Sb Al Sb Al Sb Al Sb Al Sb Al Sb Al Sb Al Sb Al Sb Al Sb Al Sb Al Sb Al Sb Al Sb", "substrate_atoms": 168, "positions_from_the_learned_potential_A": [[2.7, 5.78, 6.73], [2.47, 1.77, 7.18], [4.71, 3.28, 7.0], [5.19, 0.23, 7.36], [4.27, 5.14, 7.78], [1.33, 13.59, 7.84], [4.27, 1.76, 7.72], [1.38, 3.24, 7.92], [0.43, 4.76, 7.71], [0.53, 1.87, 8.59], [2.75, 3.93, 8.75], [3.03, 6.62, 9.0], [4.4, 2.03, 9.52], [4.7, 4.81, 9.88], [0.51, 6.57, 9.87], [0.87, 3.6, 10.5], [6.18, 1.69, 10.66], [3.12, 3.42, 10.72], [6.22, 5.1, 10.71], [3.1, 0.02, 10.73], [2.16, 1.51, 10.9], [2.57, 5.35, 11.45], [4.66, 0.34, 11.49], [4.88, 3.1, 11.83], [0.09, 5.47, 12.44], [0.31, 1.39, 12.77], [2.4, 3.23, 12.82], [2.76, 0.2, 13.37], [1.86, 5.14, 13.57], [4.98, -0.0, 13.57], [1.86, 1.71, 13.57], [4.98, 3.43, 13.57], [4.08, 4.94, 13.77], [4.44, 1.91, 14.31], [0.29, 3.75, 14.36], [0.51, 6.53, 14.69], [1.97, 2.04, 15.3], [2.19, 4.81, 15.64], [4.28, 6.65, 15.68], [4.64, 3.63, 16.23], [3.74, 1.71, 16.43], [0.61, 3.43, 16.43], [3.74, 5.14, 16.43], [0.61, -0.0, 16.43], [5.96, 1.51, 16.63], [0.07, 5.34, 17.18], [2.17, 0.33, 17.22], [2.38, 3.1, 17.56], [3.85, 5.47, 18.17], [4.07, 1.39, 18.5], [6.16, 3.23, 18.55], [0.27, 0.2, 19.1], [5.62, 5.14, 19.3], [2.49, -0.0, 19.3], [5.62, 1.71, 19.3], [2.49, 3.43, 19.3], [1.59, 4.94, 19.5], [1.95, 1.91, 20.04], [4.04, 3.75, 20.09], [4.26, 6.53, 20.42], [5.74, 2.04, 21.05], [5.95, 4.8, 21.4], [1.81, 6.64, 21.46], [2.17, 3.64, 22.02], [1.28, 1.72, 22.19], [4.38, 3.43, 22.16], [1.24, 5.14, 22.19], [4.38, 0.04, 22.13], [3.48, 1.54, 22.37], [3.85, 5.34, 22.99], [5.92, 0.34, 22.94], [6.13, 3.09, 23.36], [1.34, 5.44, 23.94], [1.66, 1.28, 24.29], [3.65, 3.19, 24.5], [4.07, 0.16, 24.86], [3.08, 5.15, 25.06], [0.02, 0.04, 24.95], [3.13, 1.66, 25.31], [6.14, 3.41, 25.11], [5.32, 4.98, 25.33], [5.78, 1.85, 25.84], [1.44, 3.76, 26.01], [1.4, 6.6, 26.3], [2.7, 12.64, 6.73], [2.47, 8.62, 7.18], [4.71, 10.13, 7.0], [5.19, 7.08, 7.36], [4.27, 12.0, 7.78], [1.33, 6.74, 7.84], [4.27, 8.61, 7.72], [1.38, 10.1, 7.92], [0.43, 11.62, 7.71], [0.53, 8.72, 8.59], [2.75, 10.78, 8.75], [3.03, 13.47, 9.0], [4.4, 8.88, 9.52], [4.7, 11.66, 9.88], [0.51, 13.42, 9.87], [0.87, 10.45, 10.5], [6.18, 8.54, 10.66], [3.12, 10.28, 10.72], [6.22, 11.95, 10.71], [3.1, 6.87, 10.73], [2.16, 8.36, 10.9], [2.57, 12.2, 11.45], [4.66, 7.19, 11.49], [4.88, 9.95, 11.83], [0.09, 12.32, 12.44], [0.31, 8.24, 12.77], [2.4, 10.08, 12.82], [2.76, 7.05, 13.37], [1.86, 11.99, 13.57], [4.98, 6.85, 13.57], [1.86, 8.57, 13.57], [4.98, 10.28, 13.57], [4.08, 11.79, 13.77], [4.44, 8.77, 14.31], [0.29, 10.61, 14.36], [0.51, 13.38, 14.69], [1.97, 8.89, 15.3], [2.19, 11.67, 15.64], [4.28, 13.51, 15.68], [4.64, 10.48, 16.23], [3.74, 8.57, 16.43], [0.61, 10.28, 16.43], [3.74, 11.99, 16.43], [0.61, 6.85, 16.43], [5.96, 8.37, 16.63], [0.07, 12.19, 17.18], [2.17, 7.18, 17.22], [2.38, 9.95, 17.56], [3.85, 12.32, 18.17], [4.07, 8.24, 18.5], [6.16, 10.08, 18.55], [0.27, 7.05, 19.1], [5.62, 11.99, 19.3], [2.49, 6.85, 19.3], [5.62, 8.57, 19.3], [2.49, 10.28, 19.3], [1.59, 11.79, 19.5], [1.95, 8.77, 20.04], [4.04, 10.61, 20.09], [4.26, 13.38, 20.42], [5.73, 8.9, 21.04], [5.93, 11.66, 21.36], [1.8, 13.52, 21.42], [2.16, 10.48, 21.97], [1.26, 8.56, 22.18], [4.37, 10.24, 22.12], [1.24, 11.98, 22.08], [4.34, 6.84, 22.15], [3.47, 8.36, 22.35], [3.85, 12.22, 22.89], [5.9, 7.18, 22.93], [6.1, 9.97, 23.29], [1.31, 12.3, 23.82], [1.59, 8.23, 24.24], [3.65, 10.09, 24.31], [3.93, 7.06, 24.98], [3.09, 12.02, 24.82], [6.17, 6.93, 24.97], [3.06, 8.62, 25.24], [6.07, 10.24, 25.03], [5.28, 11.81, 25.44], [5.64, 8.74, 25.79], [1.4, 10.57, 25.8], [1.66, 13.0, 26.22], [2.23, 7.54, 48.52], [3.44, 9.82, 49.27], [4.87, 9.82, 47.01], [0.12, 7.54, 46.91], [1.79, 7.53, 44.78], [3.31, 9.82, 44.79], [4.91, 9.81, 42.64], [0.17, 7.52, 42.64], [1.78, 7.52, 40.49], [3.29, 9.81, 40.49], [4.91, 9.81, 38.34], [0.17, 7.52, 38.34], [1.78, 7.52, 36.19], [3.29, 9.81, 36.19], [4.91, 9.81, 34.04], [0.17, 7.52, 34.04], [1.82, 7.58, 31.95], [3.3, 9.85, 31.86], [4.95, 9.74, 29.73], [0.13, 7.48, 29.91], [1.81, 7.13, 27.91], [3.11, 9.52, 27.81], [2.23, 12.11, 48.52], [3.44, 0.69, 49.27], [4.87, 0.68, 47.01], [0.12, 12.11, 46.91], [1.79, 12.1, 44.78], [3.31, 0.68, 44.79], [4.91, 0.67, 42.64], [0.17, 12.09, 42.64], [1.78, 12.09, 40.49], [3.29, 0.67, 40.49], [4.91, 0.67, 38.34], [0.17, 12.09, 38.34], [1.78, 12.09, 36.19], [3.29, 0.67, 36.19], [4.91, 0.67, 34.04], [0.17, 12.09, 34.04], [1.73, 12.11, 31.79], [3.33, 0.64, 31.83], [4.91, 0.8, 29.61], [0.07, 12.1, 29.56], [1.41, 11.6, 27.3], [2.84, 1.07, 27.92], [2.23, 2.97, 48.52], [3.44, 5.26, 49.27], [4.87, 5.25, 47.01], [0.12, 2.97, 46.91], [1.79, 2.96, 44.78], [3.31, 5.25, 44.79], [4.91, 5.24, 42.64], [0.17, 2.96, 42.64], [1.78, 2.95, 40.49], [3.29, 5.24, 40.49], [4.91, 5.24, 38.34], [0.17, 2.96, 38.34], [1.78, 2.95, 36.19], [3.29, 5.24, 36.19], [4.91, 5.24, 34.04], [0.17, 2.96, 34.04], [1.81, 2.9, 31.93], [3.19, 5.24, 32.06], [4.98, 5.22, 30.16], [0.16, 3.03, 29.85], [1.74, 3.46, 27.76], [3.57, 5.26, 28.05]], "relaxed_positions_A": [[2.7, 5.78, 6.73], [2.47, 1.77, 7.18], [4.71, 3.28, 7.0], [5.19, 0.23, 7.36], [4.27, 5.14, 7.78], [1.33, 13.59, 7.84], [4.27, 1.76, 7.72], [1.38, 3.24, 7.92], [0.43, 4.76, 7.71], [0.53, 1.87, 8.59], [2.75, 3.93, 8.75], [3.03, 6.62, 9.0], [4.4, 2.03, 9.52], [4.7, 4.81, 9.88], [0.51, 6.57, 9.87], [0.87, 3.6, 10.5], [6.18, 1.69, 10.66], [3.12, 3.42, 10.72], [6.22, 5.1, 10.71], [3.1, 0.02, 10.73], [2.16, 1.51, 10.9], [2.57, 5.35, 11.45], [4.66, 0.34, 11.49], [4.88, 3.1, 11.83], [0.09, 5.47, 12.44], [0.31, 1.39, 12.77], [2.4, 3.23, 12.82], [2.76, 0.2, 13.37], [1.86, 5.14, 13.57], [4.98, 0.0, 13.57], [1.86, 1.71, 13.57], [4.98, 3.43, 13.57], [4.08, 4.94, 13.77], [4.44, 1.91, 14.31], [0.29, 3.75, 14.36], [0.51, 6.53, 14.69], [1.97, 2.04, 15.3], [2.19, 4.81, 15.64], [4.28, 6.65, 15.68], [4.64, 3.63, 16.23], [3.74, 1.71, 16.43], [0.61, 3.43, 16.43], [3.74, 5.14, 16.43], [0.61, 0.0, 16.43], [5.96, 1.51, 16.63], [0.07, 5.34, 17.18], [2.17, 0.33, 17.22], [2.38, 3.1, 17.56], [3.85, 5.47, 18.17], [4.07, 1.39, 18.5], [6.16, 3.23, 18.55], [0.27, 0.2, 19.1], [5.62, 5.14, 19.3], [2.49, 0.0, 19.3], [5.62, 1.71, 19.3], [2.49, 3.43, 19.3], [1.59, 4.94, 19.5], [1.95, 1.91, 20.04], [4.04, 3.75, 20.09], [4.26, 6.53, 20.42], [5.74, 2.04, 21.04], [5.95, 4.8, 21.39], [1.8, 6.63, 21.45], [2.15, 3.63, 22.0], [1.27, 1.72, 22.22], [4.38, 3.42, 22.19], [1.23, 5.13, 22.2], [4.37, 0.03, 22.14], [3.48, 1.53, 22.35], [3.84, 5.33, 22.96], [5.92, 0.34, 22.93], [6.13, 3.1, 23.37], [1.33, 5.44, 23.94], [1.64, 1.28, 24.28], [3.62, 3.2, 24.45], [4.04, 0.16, 24.84], [3.07, 5.14, 25.07], [-0.0, 0.04, 24.96], [3.12, 1.66, 25.32], [6.18, 3.41, 25.13], [5.31, 4.96, 25.31], [5.76, 1.85, 25.83], [1.47, 3.77, 26.03], [1.36, 6.6, 26.32], [2.7, 12.64, 6.73], [2.47, 8.62, 7.18], [4.71, 10.13, 7.0], [5.19, 7.08, 7.36], [4.27, 12.0, 7.78], [1.33, 6.74, 7.84], [4.27, 8.61, 7.72], [1.38, 10.1, 7.92], [0.43, 11.62, 7.71], [0.53, 8.72, 8.59], [2.75, 10.78, 8.75], [3.03, 13.47, 9.0], [4.4, 8.88, 9.52], [4.7, 11.66, 9.88], [0.51, 13.42, 9.87], [0.87, 10.45, 10.5], [6.18, 8.54, 10.66], [3.12, 10.28, 10.72], [6.22, 11.95, 10.71], [3.1, 6.87, 10.73], [2.16, 8.36, 10.9], [2.57, 12.2, 11.45], [4.66, 7.19, 11.49], [4.88, 9.95, 11.83], [0.09, 12.32, 12.44], [0.31, 8.24, 12.77], [2.4, 10.08, 12.82], [2.76, 7.05, 13.37], [1.86, 11.99, 13.57], [4.98, 6.85, 13.57], [1.86, 8.57, 13.57], [4.98, 10.28, 13.57], [4.08, 11.79, 13.77], [4.44, 8.77, 14.31], [0.29, 10.61, 14.36], [0.51, 13.38, 14.69], [1.97, 8.89, 15.3], [2.19, 11.67, 15.64], [4.28, 13.51, 15.68], [4.64, 10.48, 16.23], [3.74, 8.57, 16.43], [0.61, 10.28, 16.43], [3.74, 11.99, 16.43], [0.61, 6.85, 16.43], [5.96, 8.37, 16.63], [0.07, 12.19, 17.18], [2.17, 7.18, 17.22], [2.38, 9.95, 17.56], [3.85, 12.32, 18.17], [4.07, 8.24, 18.5], [6.16, 10.08, 18.55], [0.27, 7.05, 19.1], [5.62, 11.99, 19.3], [2.49, 6.85, 19.3], [5.62, 8.57, 19.3], [2.49, 10.28, 19.3], [1.59, 11.79, 19.5], [1.95, 8.77, 20.04], [4.04, 10.61, 20.09], [4.26, 13.38, 20.42], [5.73, 8.9, 21.03], [5.93, 11.66, 21.34], [1.79, 13.52, 21.4], [2.14, 10.47, 21.94], [1.25, 8.56, 22.2], [4.36, 10.24, 22.14], [1.23, 11.98, 22.07], [4.33, 6.84, 22.16], [3.46, 8.36, 22.34], [3.82, 12.21, 22.87], [5.9, 7.17, 22.92], [6.09, 9.97, 23.29], [1.29, 12.28, 23.8], [1.58, 8.23, 24.24], [3.61, 10.09, 24.28], [3.92, 7.05, 24.92], [3.06, 12.02, 24.84], [6.16, 6.92, 24.98], [3.06, 8.63, 25.24], [6.06, 10.25, 25.04], [5.24, 11.8, 25.42], [5.59, 8.74, 25.77], [1.37, 10.56, 25.82], [1.58, 12.98, 26.15], [2.24, 7.59, 48.52], [3.45, 9.87, 49.27], [4.89, 9.87, 47.0], [0.13, 7.58, 46.91], [1.8, 7.58, 44.78], [3.32, 9.86, 44.79], [4.92, 9.85, 42.64], [0.18, 7.57, 42.64], [1.8, 7.57, 40.49], [3.31, 9.85, 40.49], [4.92, 9.85, 38.34], [0.18, 7.57, 38.34], [1.8, 7.57, 36.19], [3.31, 9.85, 36.19], [4.92, 9.85, 34.04], [0.18, 7.57, 34.04], [1.83, 7.63, 31.96], [3.3, 9.9, 31.86], [4.96, 9.79, 29.74], [0.14, 7.53, 29.92], [1.79, 7.15, 27.92], [3.1, 9.54, 27.81], [2.24, 12.16, 48.52], [3.45, 0.73, 49.27], [4.89, 0.73, 47.0], [0.13, 12.15, 46.91], [1.8, 12.15, 44.78], [3.32, 0.73, 44.79], [4.92, 0.72, 42.64], [0.18, 12.14, 42.64], [1.8, 12.14, 40.49], [3.31, 0.72, 40.49], [4.92, 0.72, 38.34], [0.18, 12.14, 38.34], [1.8, 12.14, 36.19], [3.31, 0.72, 36.19], [4.92, 0.72, 34.04], [0.18, 12.14, 34.04], [1.74, 12.16, 31.79], [3.36, 0.69, 31.81], [4.97, 0.89, 29.59], [0.09, 12.15, 29.56], [1.42, 11.63, 27.3], [2.89, 1.09, 27.96], [2.24, 3.02, 48.52], [3.45, 5.3, 49.27], [4.89, 5.3, 47.0], [0.13, 3.01, 46.91], [1.8, 3.01, 44.78], [3.32, 5.29, 44.79], [4.92, 5.29, 42.64], [0.18, 3.0, 42.64], [1.8, 3.0, 40.49], [3.31, 5.29, 40.49], [4.92, 5.29, 38.34], [0.18, 3.0, 38.34], [1.8, 3.0, 36.19], [3.31, 5.29, 36.19], [4.92, 5.29, 34.04], [0.18, 3.0, 34.04], [1.84, 2.95, 31.93], [3.2, 5.29, 32.07], [4.99, 5.27, 30.17], [0.21, 3.11, 29.85], [1.84, 3.5, 27.8], [3.64, 5.37, 28.0]], "largest_force_eV_per_A": 0.038}, "run_times": ["structure search with the learned potential PET-MAD and D3 (234 atoms): 655 s on 16 vCPUs (AMD EPYC).", "r²SCAN+rVV10 potentials and edges of a bulk crystal in our DFT code, 2 runs (2 to 12 atoms): 6 to 8 s each on 16 vCPUs (AMD EPYC).", "HSE06 band edges of a bulk crystal in our DFT code, 2 runs (2 to 12 atoms): 11 to 15 s each on 16 vCPUs (AMD EPYC).", "r²SCAN+rVV10 relaxation of a slab in our DFT code, 3 runs (66 to 234 atoms): 97 to 3,049 s each on 16 vCPUs (Intel Xeon).", "r²SCAN+rVV10 single point of a slab in our DFT code, 3 runs (66 to 234 atoms): 43 to 540 s each on 16 vCPUs (AMD EPYC, Intel Xeon)."]}